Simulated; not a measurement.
{"formula": "Cs2SnS3", "space_group": "C2/m", "property": "Bader charges", "method": {"name": "r²SCAN+rVV10, with Bader's analysis of the density", "program": "our DFT code", "known_error": "In our tests on over 100 crystals, our DFT code's and VASP's mean charges of an element differed by 0.01 e in the median, and by about 0.3 e at most, in perchlorates, where our DFT code's match a calculation with all the electrons."}, "notes": ["Sites are numbered by element in the order of the structure's list, and are given only where an element's atoms differ by 0.05 e or more.", "A Bader charge is not an oxidation state: in a salt it's usually smaller, and in an alloy it also counts how the atoms share the space.", "Our own script averages the atoms' charges, and gives any maximum of the density on a bond between two like atoms of a non-metal or metalloid to those atoms.", "The values leave out spin–orbit coupling.", "The remaining notes are on the crystal's structure and ground state.", "The gap in r²SCAN+rVV10 is typically 20 to 30% too narrow, by our tests."], "structure": {"cell": {"a": 14.171, "b": 7.244, "c": 10.157, "beta": 124.76}, "sites": [["Cs", "4i", 0.0808, 0, 0.3609], ["Cs", "4i", 0.307, 0, 0.1848], ["Sn", "4i", 0.3787, 0, 0.811], ["S", "4g", 0, 0.25, 0], ["S", "4i", 0.1995, 0, 0.7726], ["S", "4i", 0.3862, 0, 0.5869]], "relaxed_in": "r²SCAN+rVV10", "starting_structure": "a guess, made by putting other elements into another crystal's structure, and relaxing or resizing it with learned potentials"}, "values": {"mean_charges_e": {"Cs": 0.82, "Sn": 1.55, "S": -1.06}, "charges_of_unlike_sites_e": {"S1": -1.02, "S2": -1.1, "S3": -1.08}, "mean_basin_volumes_Å3": {"Cs": 39.8, "Sn": 19.0, "S": 38.2}}, "ground_state": {"method": "r²SCAN+rVV10", "program": "our DFT code", "energy_above_hull_meV_per_atom": 0, "magnetic_order": "none"}, "notes_on_the_results": {"notes": ["The remaining notes are on the crystal's structure and ground state.", "The crystal's relaxation began in space group P-1 with 12 atoms in the primitive cell, and ended within 0.03 Å of the higher symmetry of space group C2/m."]}, "run_times": {"this_property": ["Our DFT code, r²SCAN+rVV10 single point with Bader charges (12 atoms, 100 k-points): 22 s on 16 vCPUs (Intel Xeon)."]}}